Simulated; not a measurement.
{"material": "Pm-3m Ti₃AlN(111) on C2/c SnNb₂O₆(100)", "family": "metals on semiconductors and insulators", "design": {"substrate": "SnNb2O6", "film": "Ti3AlN", "fit": 1}, "method": "One abrupt interface between two stoichiometric slabs in vacuum, at 0 K, with the film strained to the substrate. Indices are on the axes of each space group's standard setting. Each crystal was relaxed beforehand in r²SCAN+rVV10 in VASP. The learned potential PET-MAD ranked its faces and endings, and with D3 chose the arrangement, and but for magnetic metals and some other magnets set the film's thinning and inner displacements and each slab's far face, which DFT holds as they are. r²SCAN+rVV10 in our DFT code (PAW, 480 eV, dipole correction) relaxed up to 6 Å on each side of the interface, and the same atoms of each slab alone, for up to three pairs of endings. The values are those of the pair with the highest work of separation less the cost of its two cuts, which is the potential's less what the bare slabs gain in DFT. Band edges are those of the unstrained bulk crystals in HSE06, plus any spin–orbit shift from r²SCAN in VASP, lined up by the atoms' potentials in each slab's middle, and followed to the interface along any field there.", "check_against_measurements": {"summary": "The barriers were compared with published measurements on 249 pairs, whatever face was measured and with a pair's two barriers related by its measured gap, and were 0.45 eV off for electrons and 0.53 for holes (root mean square), with the largest misses on wide gaps. Their differences between two substrates under one metal beat predicting none, though for electrons only narrowly without the gaps of over 5 eV, but those between two metals on one substrate didn't: they were 0.44 eV off against 0.38, though 70% of those measured at 0.2 eV or more had the right sign. The works were compared with those of 62 pairs, mostly from liquid drops on ceramics or glass and then raised by 28% (the median by which the solid metals' calculated surface energies exceed their liquids' measured surface tensions), and were 0.76 J/m² too high on average, most of all on nitrides, SiC and diamond, and their differences were worse than predicting none (1.04 against 0.54 J/m²). The dipole is unchecked. Where two metals' barriers were calculated to differ by 0.65 eV or more, the measured difference was typically a third of that, so a ranking of metals is the calculation's, and may not hold in real contacts. The 25 electron barriers that were calculated at 0.6 eV or less, with 1.5 eV or more for holes, were 0.5 eV too low on average. About a fifth of the library was added after this comparison: most of its magnets, ordered alloys and semimetals, every crystal of over 24 atoms, and those with Pr, Nd or a noble gas. Eleven electron barriers with those metals, seven of them Cr's, were then 0.77 eV off, or 0.43 without Cr on BN, which was 2.2 eV too low. Three more were stopped unfinished.", "properties": {"electron barrier": {"bar": "missed, with an error in a change of substrate of 0.63 eV, against a bar of 0.40 and 1.31 for predicting no change", "least_change_taken_as_resolved": "0.65 eV"}, "hole barrier": {"bar": "missed, with an error in a change of substrate of 0.80 eV, against a bar of 0.40 and 1.71 for predicting no change", "least_change_taken_as_resolved": "0.8 eV"}}, "failed": {"a barrier's change between two metals on one substrate": "an error of 0.44 eV, against a bar of 0.40 and 0.38 for predicting no change", "work of separation": "an error in a change of 1.04 J/m², against a bar of 0.45 and 0.54 for predicting no change"}}, "known_limit": "Against measurements of liquid metals on crystals with a gap, this method's works of separation did worse than predicting no change. They are those of ideal, clean faces, and can be many times the measured ones, above all on diamond, SiC and nitrides. Our DFT code often warns that a k-mesh, which is shifted off Γ, lacks the crystal's symmetry. For 107 bulk crystals with that warning, the HSE06 gaps were within 0.1 eV of VASP's. Its effect on the slabs is untested.", "warnings": ["Nothing tests how far the two crystals would react in time, or whether this interface could be grown. Other faces, endings or oxygen contents can give very different values."], "caution": "Some of these results are doubtful; see the notes after them.", "substrate": {"formula": "SnNb2O6", "space_group": "C2/c", "lattice_lengths_A": [17.081, 4.876, 5.55], "face": "(100)", "cells_in_the_ending": 1, "outer_planes_before_relaxing": "Sn, O₂ at 1.2 Å, O₂ at 2.4 Å, Nb₂ at 2.9 Å (the cut goes through a plane of Sn₂, and leaves it partly filled, with Sn)", "on_the_relaxed_bare_face": "each element's outermost atom lies at a depth of 0.0 Å for Sn, 0.8 Å for O and 2.4 Å for Nb", "hse06_gap_eV": 2.48, "r2scan_rvv10_gap_without_spin_orbit_coupling_eV": 1.91, "spin_orbit_coupling_included": true, "bare_ionisation_energy_eV": 5.57, "bare_electron_affinity_eV": 3.09}, "film": {"formula": "Ti3AlN", "space_group": "Pm-3m", "lattice_lengths_A": [4.11, 4.11, 4.11], "face": "(111)", "cells_in_the_ending": 1, "outer_planes_before_relaxing": "Ti₃Al, N at 1.2 Å, Ti₃Al at 2.4 Å", "on_the_relaxed_bare_face": "each element's outermost atom lies at a depth of 0.0 Å for Al, 0.2 Å for Ti and 1.4 Å for N", "note": "The lattice lengths are the unstrained crystal's, and the bare levels the strained film's.", "bare_work_function_eV": 4.51}, "fit": "2 cells of Ti₃AlN(111) on 2 of SnNb₂O₆(100), with [10-1] along [001], in 54.1 Å² and 158 atoms; the film is strained by −3.1% and −4.5% in the plane and +3.8% along its normal", "values": {"electron_barrier_eV": 0.46, "hole_barrier_eV": 2.03, "work_of_separation_J_per_m2": 1.9, "shortest_distance_across_A": 2.0, "interface_dipole_eV": 0.97}, "standard_errors": {}, "definitions": {"electron_barrier_eV": "The substrate's conduction edge less the Fermi level.", "hole_barrier_eV": "The Fermi level less the substrate's valence edge.", "work_of_separation_J_per_m2": "The energy to part the interface into two relaxed slabs, with the film still strained.", "shortest_distance_across_A": "The shortest distance between an atom of the substrate and one of the film.", "interface_dipole_eV": "How far joining raises the film's levels against the substrate's, from where a common vacuum level puts them."}, "search": ["the learned potential PET-MAD, with D3's dispersion, relaxed 32 placings of 2 pairs of endings, and has a work of separation of 1.86 J/m² for this one", "SnNb₂O₆ ends, before relaxing and in one cell of its face, in Sn, O₂ at 1.2 Å, O₂ at 2.4 Å, Nb₂ at 2.9 Å (the cut goes through a plane of Sn₂, and leaves it partly filled, with Sn)", "Ti₃AlN ends, before relaxing and in one cell of its face, in Ti₃Al, N at 1.2 Å, Ti₃Al at 2.4 Å"], "other_endings": ["in the same DFT with Ti₃AlN ending in N, Ti₃Al at 1.2 Å, N at 2.4 Å, which ranks 1.21 J/m² behind: electron barrier 0.29 eV, hole barrier 2.19 eV, dipole +1.71 eV and work of separation 0.70 J/m², with a bare work function of 5.09 eV for Ti₃AlN and Ti–O nearest across (its joined cell's furthest atom, of Ti, moved 1.07 Å; less sure, for charge in r²SCAN's own bands)"], "bonding": "shortest distance across 2.00 Å (Ti–O, the film's atom first); contacts within 1.17 times their covalent radii and 0.7 Å of both atoms' shortest: Ti–O 7.4 per nm² at 2.00–2.03 Å, Ti–Sn 3.7 per nm² at 2.41–2.42 Å", "structure": {"cell_A": [[0.0, 5.55, 0.0], [-9.753, 0.0, 0.0], [0.0, 0.0, 50.4]], "symbols": "Sn O O O O Nb Nb O O O O Nb Nb O O O O Sn Sn O O O O Nb Nb O O O O Nb Nb O O O O Sn Sn O O O O Nb Nb O O O O Nb Nb O O O O Sn Sn O O O O Nb Nb O O O O Nb Nb O O O O Sn Sn O O O O Nb Nb O O O O Nb Nb O O O O Sn Sn O O O O Nb Nb O O O O Nb Nb O O O O Sn N Ti Ti Ti Al N Ti Ti Ti Al N Ti Ti Ti Al N Ti Ti Ti Al N Ti Ti Ti Al N Ti Ti Ti Al N Ti Ti Ti Al N Ti Ti Ti Al N Ti Ti Ti Al N Ti Ti Ti Al", "substrate_atoms": 108, "positions_from_the_learned_potential_A": [[-3.87, 0.71, 6.5], [-2.9, 4.57, 7.28], [-2.26, 1.7, 7.4], [-4.77, 2.81, 8.44], [-0.08, 0.15, 8.35], [-3.61, 4.15, 8.91], [-1.34, 1.46, 8.95], [-2.69, 0.39, 9.84], [-2.16, 3.18, 9.81], [-4.62, 4.39, 10.81], [-0.28, 1.6, 10.87], [-3.71, 0.62, 11.71], [-1.17, 3.4, 11.71], [-2.64, 2.05, 12.17], [-2.24, 4.83, 12.17], [-4.49, 0.19, 13.37], [-0.39, 2.97, 13.37], [-1.14, 1.09, 14.61], [-3.74, 3.86, 14.61], [-0.39, 4.76, 15.84], [-4.49, 1.98, 15.84], [-2.24, 2.9, 17.04], [-2.64, 0.12, 17.04], [-1.17, 4.33, 17.5], [-3.71, 1.55, 17.5], [-0.31, 0.59, 18.35], [-4.57, 3.37, 18.35], [-2.13, 4.51, 19.4], [-2.75, 1.73, 19.4], [-1.27, 0.77, 20.25], [-3.61, 3.55, 20.25], [-0.2, 2.2, 20.71], [-4.67, 4.98, 20.71], [-2.05, 0.34, 21.91], [-2.83, 3.12, 21.91], [-3.58, 1.24, 23.15], [-1.3, 4.01, 23.15], [-2.83, 4.91, 24.38], [-2.05, 2.13, 24.38], [-4.67, 3.05, 25.58], [-0.2, 0.27, 25.58], [-3.63, 4.51, 26.02], [-1.29, 1.7, 26.02], [-2.74, 0.75, 26.94], [-2.15, 3.5, 26.94], [-4.59, 4.7, 27.98], [-0.37, 1.85, 27.98], [-3.73, 0.9, 28.88], [-1.07, 3.52, 28.7], [-2.76, 2.44, 29.45], [-2.31, 5.05, 29.3], [-4.59, 0.63, 30.5], [-0.51, 3.37, 30.52], [-2.76, 3.98, 31.06], [-8.75, 0.71, 6.5], [-7.78, 4.57, 7.28], [-7.14, 1.7, 7.4], [-9.64, 2.81, 8.44], [-4.96, 0.15, 8.35], [-8.49, 4.15, 8.91], [-6.22, 1.46, 8.95], [-7.57, 0.39, 9.84], [-7.04, 3.18, 9.81], [-9.5, 4.39, 10.81], [-5.16, 1.6, 10.87], [-8.58, 0.62, 11.71], [-6.05, 3.4, 11.71], [-7.52, 2.05, 12.17], [-7.11, 4.83, 12.17], [-9.37, 0.19, 13.37], [-5.26, 2.97, 13.37], [-6.02, 1.09, 14.61], [-8.61, 3.86, 14.61], [-5.26, 4.76, 15.84], [-9.37, 1.98, 15.84], [-7.11, 2.9, 17.04], [-7.52, 0.12, 17.04], [-6.05, 4.33, 17.5], [-8.58, 1.55, 17.5], [-5.18, 0.59, 18.35], [-9.45, 3.37, 18.35], [-7.01, 4.51, 19.4], [-7.62, 1.73, 19.4], [-6.14, 0.77, 20.25], [-8.48, 3.55, 20.25], [-5.08, 2.2, 20.71], [-9.55, 4.98, 20.71], [-6.93, 0.34, 21.91], [-7.7, 3.12, 21.91], [-8.46, 1.24, 23.15], [-6.17, 4.01, 23.15], [-7.7, 4.91, 24.38], [-6.93, 2.13, 24.38], [-9.55, 3.05, 25.58], [-5.08, 0.27, 25.58], [-8.48, 4.49, 26.0], [-6.17, 1.71, 26.04], [-7.63, 0.75, 26.9], [-7.01, 3.52, 26.92], [-9.47, 4.65, 27.95], [-5.19, 1.9, 27.98], [-8.61, 0.69, 28.85], [-5.98, 3.67, 28.75], [-7.58, 2.33, 29.25], [-7.17, 5.06, 29.26], [-9.46, 0.62, 30.5], [-5.36, 3.45, 30.56], [-7.55, 2.5, 31.26], [-7.71, 4.66, 43.9], [-8.54, 3.26, 42.93], [-1.21, 1.88, 42.92], [-8.54, 0.5, 42.92], [-1.22, 4.66, 42.71], [-9.34, 1.88, 41.64], [-0.4, 0.5, 40.38], [-7.72, 1.88, 40.38], [-0.4, 3.27, 40.38], [-7.72, 4.66, 40.36], [-1.21, 4.66, 39.15], [-2.02, 3.21, 37.95], [-9.34, 4.64, 37.92], [-2.05, 0.47, 37.9], [-9.35, 1.87, 37.9], [-7.7, 4.67, 36.64], [-8.6, 3.18, 35.5], [-1.31, 1.85, 35.22], [-8.69, 0.4, 35.38], [-1.24, 4.6, 35.73], [-9.33, 1.89, 34.04], [-0.09, 0.64, 32.4], [-7.29, 1.72, 33.6], [-0.21, 3.3, 32.55], [-7.62, 4.66, 33.05], [-2.83, 1.88, 43.9], [-3.66, 0.49, 42.93], [-6.09, 4.65, 42.92], [-3.66, 3.27, 42.92], [-6.09, 1.88, 42.71], [-4.47, 4.66, 41.64], [-5.28, 3.27, 40.38], [-2.84, 4.66, 40.38], [-5.28, 0.49, 40.38], [-2.84, 1.88, 40.36], [-6.09, 1.88, 39.15], [-6.93, 0.5, 37.93], [-4.44, 1.88, 37.94], [-6.91, 3.32, 37.97], [-4.47, 4.66, 37.89], [-2.82, 1.87, 36.63], [-3.81, 0.58, 35.35], [-6.18, 4.68, 35.23], [-3.72, 3.34, 35.47], [-6.09, 1.93, 35.81], [-4.47, 4.66, 34.03], [-5.07, 3.27, 32.59], [-2.46, 4.73, 33.49], [-5.0, 0.37, 32.38], [-2.74, 1.85, 33.03]], "relaxed_positions_A": [[-3.87, 0.71, 6.5], [-2.9, 4.57, 7.28], [-2.26, 1.7, 7.4], [-4.77, 2.81, 8.44], [-0.08, 0.15, 8.35], [-3.61, 4.15, 8.91], [-1.34, 1.46, 8.95], [-2.69, 0.39, 9.84], [-2.16, 3.18, 9.81], [-4.62, 4.39, 10.81], [-0.28, 1.6, 10.87], [-3.71, 0.62, 11.71], [-1.17, 3.4, 11.71], [-2.64, 2.05, 12.17], [-2.24, 4.83, 12.17], [-4.49, 0.19, 13.37], [-0.39, 2.97, 13.37], [-1.14, 1.09, 14.61], [-3.74, 3.86, 14.61], [-0.39, 4.76, 15.84], [-4.49, 1.98, 15.84], [-2.24, 2.9, 17.04], [-2.64, 0.12, 17.04], [-1.17, 4.33, 17.5], [-3.71, 1.55, 17.5], [-0.31, 0.59, 18.35], [-4.57, 3.37, 18.35], [-2.13, 4.51, 19.4], [-2.75, 1.73, 19.4], [-1.27, 0.77, 20.25], [-3.61, 3.55, 20.25], [-0.2, 2.2, 20.71], [-4.67, 4.98, 20.71], [-2.05, 0.34, 21.91], [-2.83, 3.12, 21.91], [-3.58, 1.24, 23.15], [-1.3, 4.01, 23.15], [-2.83, 4.91, 24.38], [-2.05, 2.13, 24.38], [-4.67, 3.05, 25.58], [-0.2, 0.27, 25.58], [-3.59, 4.47, 26.04], [-1.28, 1.7, 26.03], [-2.74, 0.74, 26.92], [-2.14, 3.5, 26.91], [-4.55, 4.68, 27.96], [-0.29, 1.84, 27.94], [-3.77, 0.91, 28.81], [-1.1, 3.44, 28.82], [-2.63, 2.3, 29.29], [-2.24, 5.06, 29.29], [-4.48, 0.64, 30.53], [-0.42, 3.38, 30.57], [-2.35, 4.93, 31.26], [-8.75, 0.71, 6.5], [-7.78, 4.57, 7.28], [-7.14, 1.7, 7.4], [-9.64, 2.81, 8.44], [-4.96, 0.15, 8.35], [-8.49, 4.15, 8.91], [-6.22, 1.46, 8.95], [-7.57, 0.39, 9.84], [-7.04, 3.18, 9.81], [-9.5, 4.39, 10.81], [-5.16, 1.6, 10.87], [-8.58, 0.62, 11.71], [-6.05, 3.4, 11.71], [-7.52, 2.05, 12.17], [-7.11, 4.83, 12.17], [-9.37, 0.19, 13.37], [-5.26, 2.97, 13.37], [-6.02, 1.09, 14.61], [-8.61, 3.86, 14.61], [-5.26, 4.76, 15.84], [-9.37, 1.98, 15.84], [-7.11, 2.9, 17.04], [-7.52, 0.12, 17.04], [-6.05, 4.33, 17.5], [-8.58, 1.55, 17.5], [-5.18, 0.59, 18.35], [-9.45, 3.37, 18.35], [-7.01, 4.51, 19.4], [-7.62, 1.73, 19.4], [-6.14, 0.77, 20.25], [-8.48, 3.55, 20.25], [-5.08, 2.2, 20.71], [-9.55, 4.98, 20.71], [-6.93, 0.34, 21.91], [-7.7, 3.12, 21.91], [-8.46, 1.24, 23.15], [-6.17, 4.01, 23.15], [-7.7, 4.91, 24.38], [-6.93, 2.13, 24.38], [-9.55, 3.05, 25.58], [-5.08, 0.27, 25.58], [-8.48, 4.47, 26.03], [-6.16, 1.69, 26.04], [-7.62, 0.73, 26.9], [-7.02, 3.52, 26.92], [-9.46, 4.62, 27.96], [-5.2, 1.91, 27.96], [-8.66, 0.68, 28.83], [-5.99, 3.69, 28.79], [-7.51, 2.29, 29.29], [-7.13, 5.08, 29.28], [-9.37, 0.65, 30.55], [-5.32, 3.46, 30.56], [-7.24, 2.18, 31.26], [-7.48, 4.76, 44.03], [-8.31, 3.37, 43.06], [-0.99, 1.98, 43.06], [-8.31, 0.6, 43.06], [-0.99, 4.76, 42.85], [-9.12, 1.99, 41.78], [-0.17, 0.6, 40.52], [-7.5, 1.99, 40.52], [-0.17, 3.37, 40.52], [-7.49, 4.76, 40.5], [-0.99, 4.76, 39.29], [-1.83, 3.35, 38.06], [-9.11, 4.76, 38.06], [-1.84, 0.61, 38.06], [-9.13, 1.98, 38.02], [-7.5, 4.77, 36.74], [-8.47, 3.34, 35.59], [-1.14, 1.99, 35.31], [-8.5, 0.59, 35.57], [-1.06, 4.75, 35.87], [-9.18, 2.01, 34.14], [0.09, 0.73, 32.52], [-7.18, 1.93, 33.67], [-0.04, 3.35, 32.57], [-7.47, 4.75, 33.11], [-2.61, 1.99, 44.03], [-3.44, 0.59, 43.06], [-5.87, 4.76, 43.06], [-3.43, 3.38, 43.06], [-5.87, 1.99, 42.85], [-4.24, 4.76, 41.78], [-5.05, 3.38, 40.52], [-2.62, 4.76, 40.52], [-5.05, 0.6, 40.52], [-2.62, 1.99, 40.5], [-5.87, 1.99, 39.29], [-6.71, 0.59, 38.06], [-4.23, 1.99, 38.07], [-6.71, 3.4, 38.06], [-4.26, 4.77, 38.02], [-2.62, 1.99, 36.74], [-3.62, 0.61, 35.58], [-6.02, 4.77, 35.31], [-3.6, 3.41, 35.6], [-5.94, 2.0, 35.88], [-4.31, 4.77, 34.13], [-4.87, 3.46, 32.54], [-2.33, 4.81, 33.67], [-4.83, 0.52, 32.51], [-2.59, 2.02, 33.12]], "largest_force_eV_per_A": 0.035}, "notes_on_the_results": {"warnings": ["SnNb₂O₆'s bare levels, and so the dipole, are those of its partly filled plane, and may be far from a real surface's. So may the line-up, where the crystals hardly bond.", "The joined cell has rearranged, moving an atom of Sn in SnNb₂O₆ by 2.5 Å, and another search could end elsewhere.", "The crystals have begun to react or mix, and the values include that. These atoms have lost at least half of their shortest bonds to their own crystal, and are bonded to the other: 1 O of SnNb₂O₆ (from Sn to Ti)."]}, "run_times": ["structure search with the learned potential PET-MAD and D3 (158 atoms): 549 s on 16 vCPUs (AMD EPYC).", "r²SCAN+rVV10 potentials and edges of a bulk crystal in our DFT code (18 atoms): 25 s on 16 vCPUs (Intel Xeon).", "HSE06 band edges of a bulk crystal in our DFT code (18 atoms): 12 s on 60 vCPUs (AMD EPYC).", "r²SCAN+rVV10 relaxation of a slab in our DFT code, 5 runs (50 to 158 atoms): 47 to 1,738 s each on 16 vCPUs (AMD EPYC, Intel Xeon).", "r²SCAN+rVV10 single point of a slab in our DFT code, 2 runs (158 atoms): 215 to 241 s each on 60 vCPUs (AMD EPYC, Intel Xeon).", "r²SCAN+rVV10 single point of a slab in our DFT code, 3 runs (50 to 108 atoms): 43 to 136 s each on 16 vCPUs (AMD EPYC)."]}